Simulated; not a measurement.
{"property": "local vibrational modes of a defect", "host": "β-Ga₂O₃", "formula": "Ga2O3", "defect": "P on a site of O", "symbol": "P_O", "charge": "-1", "space_group_of_the_host": "C2/m", "series": ["Local modes of an atom on a site of O in β-Ga₂O₃", "Local modes of P_O in β-Ga₂O₃, by charge", "Local modes of P_O(-1) across hosts"], "method": "Every value is calculated by DFT, and not measured, in the plane-wave PAW program VASP 6.6.1, and is in the meta-GGA r²SCAN unless it's under another method's name. The cell has 80 sites, on the lattice of r²SCAN in our DFT code, with one mean-value k-point, a cutoff of 500 eV and the PAW files Ga_d_GW, O_GW_new and P_GW. Its charge has a uniform background, and its forces no correction for that. Each run began with a rough one in PBEsol, from neutral atoms, whose mismatch in charge can set off a BRMIX warning there. The form and spin that it starts from were the lowest at this charge in HSE06, in a search of many sites, shapes and spins in our DFT code, in which this charge is stable for some Fermi levels. That leaves out states whose carrier spreads into the host's bands. Such a search misses a lower form in about 4% of cases. r²SCAN relaxed that start, and moved the light atom (P#1) by ±0.02 Å along three axes. The other force constants began as the perfect supercell's in r²SCAN, with guessed springs for new bonds. Those that a local mode needs were then calculated, by further moves along it, until at least 95% of it lay along calculated moves. That analysis is by our own code. To compare methods, the screened hybrid HSE06 and the GGAs PBEsol and RPBE were each set to relax the defect in that cell, and to move one light atom there along its stiffest axis. All keep that one lattice. Each method's own would change its values. There is no dispersion term, spin–orbit coupling, temperature or zero-point expansion of the lattice.", "lab_check": "For modes of heavier atoms, r²SCAN passed a check against 45 measured lines in semiconductors, with none in an oxide. It found no mode for one. Its harmonic values of the rest were 2.0% off on average and 9% at worst, and its changes between defects in one host were 8% off, with the right sign in 269 of the 270 that were over 3%. HSE06 was about 2% off, and PBEsol and RPBE 3 to 4% too low. Over both H and heavier atoms, 45 isotope shifts were 4.6% off. Most of the measured lines were read in abstracts, reviews and tables, and no mode in a gap of the host's bands was among them.", "known_error": "In 95 defects in oxides, nitrides and other crystals with wide gaps, a cell of about twice this size changed local modes by 0.5% on average and 2.6% at most, but for one that relaxed otherwise. A 2×2×2 k-mesh changed those of about 120 defects by 0.2% on average and 3% at most. Harder PAW files at 950 eV changed 115 defects' modes by 0.5% on average and 7% at most. Moving every atom changed three defects' by at most 0.2%. A mode near a band's edge can count as local in one cell and not in another, and one can be missed if it's weakly localised, above all in a gap, or if it lies mostly on a displaced neighbour. Under 1,000 cm⁻¹ HSE06's values, which come from its forces, are now and then rough. ", "definitions": "A local mode here lies outside the perfect crystal's phonon bands (over 1% above their top, or in a gap and 2.5% clear of them), and has at least 30% of its kinetic energy on the light atoms and their neighbours. The defect's other atoms may have modes of their own, which are given apart, and only where they were calculated and lie over 2% above the bands. The point group is that of the atoms within about 3 Å of the defect, to 0.05 Å. Modes that it makes degenerate are given as one, at their mean, since the cell's shape and its k-points can split them, and can lower the point group too. Wavenumbers are harmonic unless they're called anharmonic, and are for each element's commonest isotope. Whether a mode shows in infrared absorption or Raman scattering isn't calculated. A light atom's force constants and own wavenumbers are with every other atom held, along its three principal axes, and aren't lines of a spectrum. Its quartiles are those of the wavenumbers among which its kinetic energy along that axis is shared once all atoms move. Inside the host's bands these are rough, since they rest mostly on the perfect crystal's force constants, and are no sharp lines. A small v is a vacancy.", "structure_in_r²SCAN": {"shape": "One P lies 0.58 Å from a 3-fold site of O, with 5 Ga at 2.18 to 2.70 Å and 4 O at 2.81 to 2.82 Å.", "point_group": "Cs", "atoms_Å": {"P#1": "0.000 0.000 0.000", "Ga#2": "1.062 0.006 1.910", "Ga#3": "0.943 -1.602 -1.287", "Ga#4": "0.927 1.602 -1.305", "Ga#5": "-2.181 1.464 -0.585", "Ga#6": "-2.192 -1.464 -0.587"}, "largest_force_left_eV/Å": 0.007}, "electrons_in_r²SCAN": {"net_spin_μB": 0, "least_gap_within_one_spin_at_the_k_point_eV": 2.83, "energies_of_other_net_spins_above_it_unrelaxed_eV": {"2 μB": 3.02}}, "top_of_the_host's_phonon_bands_in_r²SCAN": "809 cm⁻¹, from the force constants of a perfect cell of 170 sites. Those lack the long-range field of the longest longitudinal optical waves, which may lie higher, or in a gap. Without that field a gap among the optical bands can also close, and a mode in it then isn't listed.", "local_modes": "In r²SCAN none was found about P#1, whose motion is shared among the host's own modes, or only weakly localised.", "light_atoms_in_r²SCAN": [{"atom": "P#1", "neighbours_Å": {"Ga#2": 2.185, "Ga#3": 2.26, "Ga#4": 2.265, "Ga#5": 2.692, "Ga#6": 2.701}, "principal_axes": [{"axis": "0.18 0.01 0.98", "force_constant_eV/Å²": 25.8, "own_wavenumber_cm⁻¹": 476, "quartiles_cm⁻¹": [430, 520, 540]}, {"axis": "-0.07 1.00 0.01", "force_constant_eV/Å²": 15.8, "own_wavenumber_cm⁻¹": 372, "quartiles_cm⁻¹": [280, 390, 400]}, {"axis": "0.98 0.07 -0.18", "force_constant_eV/Å²": 14.0, "own_wavenumber_cm⁻¹": 351, "quartiles_cm⁻¹": [250, 380, 400]}]}], "own_wavenumber_of_P#1_along_its_stiffest_axis": {"by_method_cm⁻¹": {"r²SCAN": 476, "HSE06": 474, "PBEsol": 456, "RPBE": 467}, "methods'_range_as_%_of_their_mean": 4.3}, "bonds_by_method_Å": {"mean from P#1 to Ga#2, Ga#3 and Ga#4": {"r²SCAN": 2.237, "HSE06": 2.24, "PBEsol": 2.243, "RPBE": 2.237}}, "host_crystal": {"primitive_cell_Å": ["0.0000 3.0398 0.0000", "-1.3888 0.0000 5.6410", "6.1283 -1.5199 0.0022"], "supercell_matrices": {"80 sites": [[-1, 1, -1], [2, 0, -1], [-3, -1, -1]]}}, "run_times": ["r²SCAN relaxation, force constants and local modes, in VASP, in the small cell (80 atoms): 1,423 s on 16 vCPUs (Intel Xeon).", "HSE06 relaxation and displacements, in VASP, in the small cell (80 atoms): 2,613 s on 32 vCPUs (AMD EPYC).", "PBEsol relaxation and displacements, in VASP, in the small cell (80 atoms): 408 s on 16 vCPUs (AMD EPYC).", "RPBE relaxation and displacements, in VASP, in the small cell (80 atoms): 406 s on 16 vCPUs (Intel Xeon).", "r²SCAN single point at another spin, in VASP, in the small cell (80 atoms): 536 s on 16 vCPUs (AMD EPYC)."]}